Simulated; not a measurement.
{"formula": "In2AlF5", "space_group": "Cmcm", "property": "orbital make-up of the electronic states", "method": {"name": "r²SCAN+rVV10, with Löwdin's projections of the states", "program": "our DFT code", "known_error": "In our tests on 61 crystals, our DFT code and VASP agreed within 0.05 eV on a centre and 1 point on a share nine times in ten, but another choice of orbitals often changes a share by 10 to 60% of itself, and typically moves a centre by 0.1 eV, or by 0.3 for an early metal's d and 0.7 for a metal's p."}, "notes": ["Our DFT code projects the states on free atoms' orbitals, made orthogonal by Löwdin's method, and our own script averages over energy, so counts and shares are approximate.", "A shell's centre is the mean energy of the middle 80% of its filled states, over all its element's atoms, and its marks are the means around their 10% and 90% points. Its count includes its share of the bonds, so a formally empty shell has one too.", "What a shell has below the lowest energy that is counted, as in the 2s bands of N, O and F, is left out, so its count can be short.", "Energies are from the valence-band top, and states are counted down to −12 eV, or −17 for In 5s. A shell may have gaps between its marks, so its centre is a mean and needn't be a level. Weight in a distant band can pull a mark far out, and the centre too.", "The shares of the highest filled and the lowest empty state are means over any states that are degenerate with them. Those within 0.3 eV can differ, since a flatter band nearby can outweigh that state.", "The rest of the states lies in shells that aren't named, such as most elements' outer s, or in no orbital, as between the atoms.", "These states are calculated without spin–orbit coupling, which would split In 5p.", "The remaining notes are on the crystal's structure and ground state.", "The gap of a halide in r²SCAN+rVV10 is typically 25 to 35% too narrow, by our tests."], "values": {"filled_shells": {"In 5s": {"electrons_per_atom": 1.7, "centre_eV": -1.77, "lower_mark_eV": -5.8, "upper_mark_eV": -0.4}, "In 5p": {"electrons_per_atom": 0.5, "centre_eV": -3.75, "lower_mark_eV": -6.2, "upper_mark_eV": -0.9}, "Al 3p": {"electrons_per_atom": 0.6, "centre_eV": -6.23, "lower_mark_eV": -7.8, "upper_mark_eV": -3.6}, "F 2p": {"electrons_per_atom": 5.6, "centre_eV": -4.9, "lower_mark_eV": -6.8, "upper_mark_eV": -3.6}}, "shares_within_0.3_eV_of_the_valence_band_top_percent": {"In 5s": 79, "F 2p": 15, "In 5p": 5, "the rest": 1}, "shares_within_0.3_eV_of_the_conduction_band_bottom_percent": {"In 5p": 86, "F 2p": 6, "In 5s": 1, "the rest": 6}, "shares_of_the_highest_filled_state_percent": {"In 5s": 84, "F 2p": 12, "In 5p": 3}, "shares_of_the_lowest_empty_state_percent": {"In 5p": 85, "F 2p": 8, "In 5s": 1, "Al 3p": 1, "the rest": 6}}, "structure": {"cell": {"a": 8.144, "b": 9.922, "c": 7.18}, "sites": [["In", "8g", 0.2298, 0.3147, 0.25], ["Al", "4a", 0, 0, 0], ["F", "4c", 0, 0.0431, 0.25], ["F", "8e", 0.22, 0, 0], ["F", "8f", 0, 0.1748, 0.5622]], "relaxed_in": "r²SCAN+rVV10", "starting_structure": "a guess, made by putting other elements into another crystal's structure, and relaxing or resizing it with learned potentials"}, "ground_state": {"method": "r²SCAN+rVV10", "program": "our DFT code", "energy_above_hull_meV_per_atom": 95, "magnetic_order": "none"}, "run_times": {"this_property": ["Our DFT code, r²SCAN+rVV10 single point with density of states (16 atoms, 4×4×4 k-mesh, 648-point k-mesh for the density of states): 23 s on 16 vCPUs (AMD EPYC)."]}}